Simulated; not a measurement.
{"material": "amorphous Si₈₆Mg₁₄ oxynitride with 17% N", "family": "silicate, aluminate and oxynitride glasses", "design": {"Al": 0, "Mg": 14, "Sr": 0, "La": 0, "Y": 0, "Sc": 0, "Ta": 0, "Ti": 0, "nitrogen": 17}, "nominal_atomic_percent": {"Si": 31.68, "Mg": 5.16, "O": 52.42, "N": 10.74}, "method": "One small cell of this glass, which a learned potential quenched from the melt. r²SCAN in the DFT code relaxed the atoms without spin, in a cell whose volume the potential had set, and HSE06 was run on the result. A gap lies between a cell's highest filled and lowest empty levels at Γ, so tail and defect states count. The formation energy is from the elements' crystals and O₂ and N₂ molecules, with no correction. The quench is many orders of magnitude faster than any real melt's, and the glass has no hydrogen or pores, so a deposited film may be denser or lighter. This composition may crystallise, unmix or lose nitrogen when it is really melted.", "check_against_measurements": "None of these values has been checked against measurements.", "atoms_in_the_cell": {"Mg": 4, "N": 8, "O": 40, "Si": 24}, "shows_crystalline_order": false, "formation_energy_ev_per_atom": -2.529, "r2scan_gap_ev": 3.386, "hse06_gap_ev": 4.263, "relaxation": {"converged": true, "steps": 8, "energy_change_ev": -0.149, "largest_force_left_ev_per_angstrom": 0.045}, "structure_from_the_learned_potential": {"cubic_cell_side_angstrom": 10.081, "positions_angstrom": {"Mg": [[7.577, 7.69, 1.001], [4.183, 1.523, 4.494], [1.392, 8.772, 3.87], [2.931, 5.931, 3.897]], "N": [[3.433, 9.798, 1.316], [1.32, 6.943, 3.201], [9.564, 0.103, 8.704], [4.803, 3.476, 4.163], [6.061, 7.239, 7.36], [5.31, 2.147, 9.276], [8.489, 5.531, 8.516], [9.55, 7.912, 9.866]], "O": [[1.463, 4.324, 3.124], [2.595, 1.859, 10.076], [4.111, 6.588, 5.261], [7.607, 3.504, 0.081], [7.81, 1.057, 3.872], [7.894, 6.087, 5.674], [6.076, 6.565, 0.762], [1.846, 4.27, 7.052], [8.608, 7.95, 7.278], [10.019, 2.406, 4.149], [7.141, 8.732, 9.312], [7.201, 2.918, 7.71], [7.395, 3.684, 5.099], [1.179, 5.915, 8.944], [3.177, 9.738, 4.025], [2.188, 1.858, 2.623], [5.479, 2.075, 6.182], [0.06, 9.89, 4.501], [6.244, 0.137, 7.537], [4.488, 8.954, 8.921], [9.552, 2.88, 8.451], [0.796, 0.202, 1.084], [4.197, 5.458, 2.385], [5.414, 0.378, 3.193], [8.807, 1.275, 6.299], [9.924, 5.583, 1.114], [9.194, 5.209, 3.584], [3.531, 6.243, 7.777], [1.135, 1.562, 7.084], [4.742, 7.905, 2.69], [5.444, 4.733, 6.614], [7.504, 9.003, 2.295], [5.471, 3.427, 1.555], [3.248, 4.209, 9.34], [1.963, 8.956, 9.283], [3.426, 2.288, 7.576], [6.647, 5.3, 3.259], [6.98, 1.297, 1.303], [3.485, 7.193, 0.508], [2.396, 2.581, 5.058]], "Si": [[4.75, 6.244, 6.672], [2.451, 5.183, 8.297], [7.016, 0.367, 2.653], [4.183, 9.404, 2.815], [0.42, 5.653, 2.71], [9.209, 1.062, 4.708], [3.671, 2.645, 9.158], [3.371, 8.71, 10.043], [6.359, 2.572, 0.536], [5.797, 3.567, 5.508], [8.643, 8.772, 8.645], [5.899, 8.75, 8.201], [7.709, 6.572, 7.21], [1.42, 2.806, 3.71], [0.513, 9.36, 9.849], [2.251, 0.957, 1.274], [9.711, 1.457, 7.64], [7.826, 5.091, 4.386], [2.152, 2.721, 6.688], [4.706, 6.76, 1.504], [6.045, 1.759, 7.714], [5.344, 4.352, 2.871], [9.834, 6.18, 9.652], [8.203, 3.783, 8.68]]}}, "structure_relaxed_by_dft": {"cubic_cell_side_angstrom": 10.081, "positions_angstrom": {"Mg": [[7.601, 7.744, 1.014], [4.181, 1.535, 4.464], [1.351, 8.748, 3.96], [2.998, 6.05, 3.86]], "N": [[3.42, 9.787, 1.338], [1.345, 6.949, 3.178], [9.604, 0.073, 8.666], [4.819, 3.482, 4.153], [6.061, 7.244, 7.365], [5.31, 2.159, 9.262], [8.499, 5.511, 8.512], [9.561, 7.911, 9.86]], "O": [[1.437, 4.298, 3.108], [2.593, 1.866, 0.014], [4.131, 6.642, 5.268], [7.621, 3.472, 0.084], [7.782, 1.104, 3.869], [7.869, 6.08, 5.678], [6.123, 6.605, 0.784], [1.869, 4.254, 7.044], [8.632, 7.923, 7.254], [10.013, 2.382, 4.194], [7.174, 8.742, 9.284], [7.209, 2.915, 7.713], [7.387, 3.693, 5.105], [1.182, 5.896, 8.95], [3.156, 9.74, 4.056], [2.15, 1.831, 2.636], [5.46, 2.104, 6.188], [10.058, 9.848, 4.524], [6.247, 0.151, 7.53], [4.522, 8.991, 8.953], [9.554, 2.858, 8.451], [0.78, 0.215, 1.059], [4.22, 5.467, 2.361], [5.396, 0.373, 3.203], [8.76, 1.248, 6.313], [9.906, 5.591, 1.113], [9.194, 5.226, 3.595], [3.52, 6.256, 7.761], [1.095, 1.559, 7.009], [4.735, 7.909, 2.701], [5.431, 4.752, 6.608], [7.537, 9.02, 2.332], [5.466, 3.441, 1.536], [3.258, 4.187, 9.304], [1.983, 8.928, 9.287], [3.389, 2.226, 7.586], [6.645, 5.299, 3.272], [6.941, 1.275, 1.3], [3.531, 7.194, 0.509], [2.4, 2.586, 5.052]], "Si": [[4.747, 6.265, 6.663], [2.461, 5.177, 8.286], [7.001, 0.367, 2.665], [4.164, 9.395, 2.853], [0.437, 5.661, 2.728], [9.171, 1.041, 4.715], [3.666, 2.624, 9.149], [3.388, 8.704, 10.06], [6.354, 2.564, 0.539], [5.795, 3.587, 5.505], [8.669, 8.753, 8.613], [5.911, 8.758, 8.205], [7.709, 6.564, 7.201], [1.395, 2.8, 3.715], [0.533, 9.351, 9.841], [2.24, 0.947, 1.287], [9.698, 1.448, 7.616], [7.826, 5.087, 4.385], [2.146, 2.706, 6.673], [4.75, 6.777, 1.511], [6.037, 1.771, 7.701], [5.351, 4.362, 2.862], [9.84, 6.168, 9.659], [8.211, 3.764, 8.689]]}}, "run_times": ["a learned potential's quench at 7 K/ps in LAMMPS, 4 melts to a run, 4 runs (396 to 404 atoms): 3,945 to 4,197 s each on 4 vCPUs (AMD EPYC).", "a learned potential's quench of 6 small cells in LAMMPS (79 atoms): 207 s on 4 vCPUs (AMD EPYC).", "r²SCAN relaxation, 6 runs (76 to 84 atoms): 22 to 76 s each on 16 vCPUs (AMD EPYC, Intel Xeon).", "r²SCAN single point, 6 runs (76 to 84 atoms): 6 to 9 s each on 16 vCPUs (AMD EPYC).", "HSE06 single point, 6 runs (76 to 84 atoms): 13 to 40 s each on 16 vCPUs (AMD EPYC, Intel Xeon)."]}